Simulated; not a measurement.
{"formula": "Ta2Ru6C", "space_group": "Fm-3m", "property": "Bader charges", "method": {"name": "r²SCAN, with Bader's analysis of the density", "program": "our DFT code", "known_error": "In our tests on over 100 crystals, our DFT code's and VASP's mean charges of an element differed by 0.01 e in the median, and by about 0.3 e at most, in perchlorates, where our DFT code's match a calculation with all the electrons."}, "notes": ["A Bader charge is not an oxidation state: in a salt it's usually smaller, and in an alloy it also counts how the atoms share the space.", "Our own script averages the atoms' charges, and gives any maximum of the density on a bond between two like atoms of a non-metal or metalloid to those atoms.", "Electrons between the atoms, as in an electride, count as an atom's unless the density has a maximum there.", "The values leave out spin–orbit coupling."], "values": {"mean_charges_e": {"Ta": 1.47, "Ru": -0.35, "C": -0.84}, "mean_basin_volumes_Å3": {"Ta": 12.7, "Ru": 15.0, "C": 6.7}}, "structure": {"cell": {"a": 7.871}, "sites": [["Ta", "8c", 0.25, 0.25, 0.25], ["Ru", "24e", 0.2555, 0, 0], ["C", "4a", 0, 0, 0]], "relaxed_in": "r²SCAN", "starting_structure": "a guess, made by putting other elements into another crystal's structure, and relaxing or resizing it with learned potentials"}, "ground_state": {"method": "r²SCAN", "program": "our DFT code", "energy_above_hull_meV_per_atom": 0, "magnetic_order": "none"}, "run_times": {"this_property": ["Our DFT code, r²SCAN single point with Bader charges (9 atoms, 9×9×9 k-mesh): 19 s on 4 vCPUs (AMD EPYC)."]}}